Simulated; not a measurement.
{"material": "I-42d CuAlTe₂(110) on Fm-3m AgBr(100)", "family": "junctions of semiconductors and insulators", "design": {"substrate": "AgBr", "film": "CuAlTe2", "fit": 1}, "method": "One abrupt interface between two stoichiometric slabs in vacuum, at 0 K, with the film strained to the substrate. Indices are on the axes of each space group's standard setting. Each crystal was relaxed beforehand in r²SCAN+rVV10 in VASP. The learned potential PET-MAD ranked its faces and endings, and with D3 chose the arrangement, and but for magnetic metals and some other magnets set the film's thinning and inner displacements and each slab's far face, which DFT holds as they are. r²SCAN+rVV10 in our DFT code (PAW, 480 eV, dipole correction) relaxed up to 6 Å on each side of the interface, and the same atoms of each slab alone, for up to three pairs of endings. The values are those of the pair with the highest work of separation less the cost of its two cuts, which is the potential's less what the bare slabs gain in DFT. Band edges are those of the unstrained bulk crystals in HSE06, plus any spin–orbit shift from r²SCAN in VASP, lined up by the atoms' potentials in each slab's middle, and followed to the interface along any field there.", "check_against_measurements": {"summary": "The valence offsets were compared with published measurements on 103 pairs, whatever face was measured, and the conduction offsets on 40, many of them derived from measured gaps. They were 0.91 and 0.93 eV off (root mean square). Half of the valence offsets were within 0.38 eV, but 19 missed by over 1 eV, and the worst by 3.9 eV. Sorted afterwards, those with a face that is said to be made neutral by a partly filled plane, or with a warning of a field, did no better than predicting no change, and those with a gap of over 6 eV were about 1.2 eV off. The work and the dipole are unchecked. About a fifth of the library was added after this comparison: most of its magnets, ordered alloys and semimetals, every crystal of over 24 atoms, and those with Pr, Nd or a noble gas.", "properties": {"valence offset": {"bar": "missed, with a mean error in a change of 0.92 eV, against a bar of 0.35 and 1.76 for predicting no change", "least_change_taken_as_resolved": "0.95 eV"}, "conduction offset": {"bar": "missed, with a mean error in a change of 0.70 eV, against a bar of 0.35 and 1.42 for predicting no change", "least_change_taken_as_resolved": "0.95 eV"}}}, "known_limit": "Our DFT code often warns that a k-mesh, which is shifted off Γ, lacks the crystal's symmetry. For 107 bulk crystals with that warning, the HSE06 gaps were within 0.1 eV of VASP's. Its effect on the slabs is untested.", "warnings": ["Nothing tests how far the two crystals would react in time, or whether this interface could be grown. Other faces, endings or oxygen contents can give very different values."], "caution": "Some of these results are doubtful; see the notes after them.", "substrate": {"formula": "AgBr", "space_group": "Fm-3m", "lattice_lengths_A": [5.74, 5.74, 5.74], "face": "(100)", "cells_in_the_ending": 1, "outer_planes_before_relaxing": "AgBr, AgBr at 2.9 Å", "on_the_relaxed_bare_face": "each element's outermost atom lies at a depth of 0.0 Å for Br and 0.5 Å for Ag", "hse06_gap_eV": 1.94, "r2scan_rvv10_gap_without_spin_orbit_coupling_eV": 1.24, "spin_orbit_coupling_included": true, "bare_ionisation_energy_eV": 6.24, "bare_electron_affinity_eV": 4.3}, "film": {"formula": "CuAlTe2", "space_group": "I-42d", "lattice_lengths_A": [6.017, 6.017, 11.96], "face": "(110)", "cells_in_the_ending": 1, "outer_planes_before_relaxing": "CuAlTe₂, CuAlTe₂ at 2.2 Å", "on_the_relaxed_bare_face": "each element's outermost atom lies at a depth of 0.0 Å for Te, 1.1 Å for Cu and 1.2 Å for Al", "note": "The lattice lengths are the unstrained crystal's, and the bare levels the strained film's.", "hse06_gap_eV": 2.11, "r2scan_rvv10_gap_without_spin_orbit_coupling_eV": 1.69, "spin_orbit_coupling_included": true, "bare_ionisation_energy_eV": 5.29, "bare_electron_affinity_eV": 3.18}, "fit": "2 cells of CuAlTe₂(110) on 6 of AgBr(100), with [1-10] along [011], in 98.8 Å² and 168 atoms; the film is strained by +1.8% and −4.6% in the plane and +0.5% along its normal", "values": {"valence_offset_eV": 1.4, "conduction_offset_eV": 1.56, "work_of_separation_J_per_m2": 0.54, "shortest_distance_across_A": 2.39, "interface_dipole_eV": 0.45, "alignment": "staggered (type II), with the lower conduction edge in AgBr and the higher valence edge in CuAlTe₂"}, "standard_errors": {}, "definitions": {"valence_offset_eV": "The film's valence edge less the substrate's.", "conduction_offset_eV": "The film's conduction edge less the substrate's.", "work_of_separation_J_per_m2": "The energy to part the interface into two relaxed slabs, with the film still strained.", "shortest_distance_across_A": "The shortest distance between an atom of the substrate and one of the film.", "interface_dipole_eV": "How far joining raises the film's levels against the substrate's, from where a common vacuum level puts them."}, "search": ["the learned potential PET-MAD, with D3's dispersion, relaxed 32 placings, and has a work of separation of 0.53 J/m² for this one", "AgBr ends, before relaxing and in one cell of its face, in AgBr, AgBr at 2.9 Å", "CuAlTe₂ ends, before relaxing and in one cell of its face, in CuAlTe₂, CuAlTe₂ at 2.2 Å"], "other_endings": [], "bonding": "shortest distance across 2.39 Å (Al–Br, the film's atom first); contacts within 1.17 times their covalent radii and 0.7 Å of both atoms' shortest: Al–Br 2.0 per nm² at 2.39–2.41 Å, Cu–Br 2.0 per nm² at 2.59–2.62 Å, Te–Ag 5.1 per nm² at 2.68–3.00 Å", "structure": {"cell_A": [[8.117, 0.0, 0.0], [0.0, 12.176, 0.0], [0.0, 0.0, 53.76]], "symbols": "Ag Br Ag Br Ag Br Ag Br Ag Br Ag Br Ag Br Ag Br Ag Br Ag Br Ag Br Ag Br Ag Br Ag Br Ag Br Ag Br Ag Br Ag Br Ag Br Ag Br Ag Br Ag Br Ag Br Ag Br Ag Br Ag Br Ag Br Ag Br Ag Br Ag Br Ag Br Ag Br Ag Br Ag Br Ag Br Ag Br Ag Br Ag Br Ag Br Ag Br Ag Br Ag Br Ag Br Ag Br Ag Br Ag Br Ag Br Ag Br Te Cu Al Te Te Cu Al Te Te Cu Al Te Te Cu Al Te Te Cu Al Te Te Cu Al Te Te Cu Al Te Te Cu Al Te Te Cu Al Te Te Cu Al Te Te Cu Al Te Te Cu Al Te Te Cu Al Te Te Cu Al Te Te Cu Al Te Te Cu Al Te Te Cu Al Te Te Cu Al Te", "substrate_atoms": 96, "positions_from_the_learned_potential_A": [[2.03, 2.05, 6.82], [8.11, 0.02, 6.52], [0.01, 0.01, 9.37], [2.04, 2.04, 9.59], [2.03, 2.03, 12.41], [0.0, 0.0, 12.41], [0.0, 0.0, 15.28], [2.03, 2.03, 15.28], [2.03, 2.03, 18.15], [0.0, 0.0, 18.15], [0.0, 0.0, 21.02], [2.03, 2.03, 21.02], [1.92, 2.13, 24.57], [7.83, 12.06, 24.58], [7.49, 11.93, 27.18], [1.97, 2.65, 27.35], [2.03, 6.1, 6.82], [8.11, 4.08, 6.52], [0.01, 4.07, 9.37], [2.04, 6.1, 9.59], [2.03, 6.09, 12.41], [0.0, 4.06, 12.41], [0.0, 4.06, 15.28], [2.03, 6.09, 15.28], [2.03, 6.09, 18.15], [0.0, 4.06, 18.15], [0.0, 4.06, 21.02], [2.03, 6.09, 21.02], [1.88, 5.61, 23.61], [7.97, 3.66, 23.84], [0.15, 4.56, 27.81], [1.86, 6.22, 26.15], [2.03, 10.16, 6.82], [8.11, 8.13, 6.52], [0.01, 8.13, 9.37], [2.04, 10.16, 9.59], [2.03, 10.15, 12.41], [0.0, 8.12, 12.41], [0.0, 8.12, 15.28], [2.03, 10.15, 15.28], [2.03, 10.15, 18.15], [0.0, 8.12, 18.15], [0.0, 8.12, 21.02], [2.03, 10.15, 21.02], [2.01, 10.06, 23.89], [8.07, 8.32, 23.75], [8.04, 8.24, 26.45], [1.92, 9.53, 27.96], [6.09, 2.05, 6.82], [4.05, 0.02, 6.52], [4.06, 0.01, 9.37], [6.09, 2.04, 9.59], [6.09, 2.03, 12.41], [4.06, 0.0, 12.41], [4.06, 0.0, 15.28], [6.09, 2.03, 15.28], [6.09, 2.03, 18.15], [4.06, 0.0, 18.15], [4.06, 0.0, 21.02], [6.09, 2.03, 21.02], [5.88, 1.67, 23.79], [3.67, 12.09, 24.7], [4.27, 11.7, 27.25], [5.94, 2.78, 27.66], [6.09, 6.1, 6.82], [4.05, 4.08, 6.52], [4.06, 4.07, 9.37], [6.09, 6.1, 9.59], [6.09, 6.09, 12.41], [4.06, 4.06, 12.41], [4.06, 4.06, 15.28], [6.09, 6.09, 15.28], [6.09, 6.09, 18.15], [4.06, 4.06, 18.15], [4.06, 4.06, 21.02], [6.09, 6.09, 21.02], [5.98, 5.89, 23.67], [4.08, 3.74, 23.92], [3.82, 4.69, 27.59], [6.29, 5.99, 26.27], [6.09, 10.16, 6.82], [4.05, 8.13, 6.52], [4.06, 8.13, 9.37], [6.09, 10.16, 9.59], [6.09, 10.15, 12.41], [4.06, 8.12, 12.41], [4.06, 8.12, 15.28], [6.09, 10.15, 15.28], [6.09, 10.15, 18.15], [4.06, 8.12, 18.15], [4.06, 8.12, 21.02], [6.09, 10.15, 21.02], [5.91, 10.23, 23.86], [4.1, 8.23, 23.92], [4.11, 7.52, 26.89], [5.93, 9.53, 27.63], [3.86, 6.35, 46.83], [1.92, 1.48, 46.1], [1.66, 7.42, 46.02], [7.85, 6.41, 47.24], [1.81, 3.51, 44.65], [8.09, 5.39, 44.91], [3.97, 4.96, 44.66], [2.06, 9.59, 44.64], [8.01, 6.52, 42.59], [1.92, 8.09, 42.57], [1.85, 2.0, 42.53], [3.89, 6.47, 42.49], [1.85, 9.53, 40.44], [3.93, 5.03, 40.39], [7.98, 5.02, 40.4], [1.94, 3.46, 40.36], [3.97, 6.5, 38.3], [1.9, 1.99, 38.27], [1.89, 8.07, 38.26], [7.94, 6.48, 38.22], [1.85, 3.44, 36.16], [7.99, 5.03, 36.12], [3.92, 5.02, 36.13], [1.94, 9.54, 36.09], [8.02, 6.5, 34.05], [1.9, 8.06, 34.02], [1.89, 1.99, 33.97], [3.88, 6.49, 33.97], [1.85, 9.51, 31.94], [3.93, 5.05, 31.87], [7.98, 5.05, 31.87], [1.94, 3.48, 31.79], [3.99, 6.43, 29.73], [5.89, 8.08, 29.72], [1.99, 8.0, 29.8], [7.94, 6.53, 29.71], [7.92, 0.27, 46.83], [5.97, 7.57, 46.1], [5.72, 1.33, 46.02], [3.79, 0.32, 47.24], [5.86, 9.6, 44.65], [4.03, 11.48, 44.91], [8.03, 11.05, 44.66], [6.12, 3.5, 44.64], [3.95, 0.44, 42.59], [5.98, 2.0, 42.57], [5.91, 8.09, 42.53], [7.94, 0.38, 42.49], [5.91, 3.44, 40.44], [7.99, 11.12, 40.39], [3.92, 11.11, 40.4], [6.0, 9.54, 40.36], [8.03, 0.41, 38.3], [5.96, 8.08, 38.27], [5.95, 1.98, 38.26], [3.88, 0.39, 38.22], [5.91, 9.53, 36.16], [3.93, 11.12, 36.12], [7.98, 11.11, 36.13], [6.0, 3.46, 36.09], [3.97, 0.42, 34.03], [5.96, 2.02, 33.97], [5.95, 8.06, 33.99], [7.93, 0.41, 33.96], [5.92, 3.47, 31.86], [7.99, 11.1, 31.89], [3.92, 11.07, 31.9], [6.0, 9.53, 31.82], [8.05, 0.27, 29.75], [1.79, 1.97, 29.76], [6.05, 1.82, 29.83], [3.85, 0.43, 29.79]], "relaxed_positions_A": [[2.03, 2.05, 6.82], [8.11, 0.02, 6.52], [0.01, 0.01, 9.37], [2.04, 2.04, 9.59], [2.03, 2.03, 12.41], [0.0, 0.0, 12.41], [0.0, 0.0, 15.28], [2.03, 2.03, 15.28], [2.03, 2.03, 18.15], [0.0, 0.0, 18.15], [0.0, 0.0, 21.02], [2.03, 2.03, 21.02], [1.92, 2.07, 24.49], [7.77, 12.08, 24.51], [7.53, 11.91, 27.13], [1.94, 2.59, 27.27], [2.03, 6.1, 6.82], [8.11, 4.08, 6.52], [0.01, 4.07, 9.37], [2.04, 6.1, 9.59], [2.03, 6.09, 12.41], [0.0, 4.06, 12.41], [0.0, 4.06, 15.28], [2.03, 6.09, 15.28], [2.03, 6.09, 18.15], [0.0, 4.06, 18.15], [0.0, 4.06, 21.02], [2.03, 6.09, 21.02], [1.84, 5.74, 23.62], [8.02, 3.7, 23.8], [0.2, 4.52, 27.91], [1.92, 6.19, 26.17], [2.03, 10.16, 6.82], [8.11, 8.13, 6.52], [0.01, 8.13, 9.37], [2.04, 10.16, 9.59], [2.03, 10.15, 12.41], [0.0, 8.12, 12.41], [0.0, 8.12, 15.28], [2.03, 10.15, 15.28], [2.03, 10.15, 18.15], [0.0, 8.12, 18.15], [0.0, 8.12, 21.02], [2.03, 10.15, 21.02], [1.99, 10.12, 23.94], [8.13, 8.32, 23.76], [8.06, 8.15, 26.51], [1.92, 9.53, 27.91], [6.09, 2.05, 6.82], [4.05, 0.02, 6.52], [4.06, 0.01, 9.37], [6.09, 2.04, 9.59], [6.09, 2.03, 12.41], [4.06, 0.0, 12.41], [4.06, 0.0, 15.28], [6.09, 2.03, 15.28], [6.09, 2.03, 18.15], [4.06, 0.0, 18.15], [4.06, 0.0, 21.02], [6.09, 2.03, 21.02], [5.9, 1.82, 23.9], [3.71, 12.1, 24.65], [4.25, 11.7, 27.23], [5.93, 2.81, 27.62], [6.09, 6.1, 6.82], [4.05, 4.08, 6.52], [4.06, 4.07, 9.37], [6.09, 6.1, 9.59], [6.09, 6.09, 12.41], [4.06, 4.06, 12.41], [4.06, 4.06, 15.28], [6.09, 6.09, 15.28], [6.09, 6.09, 18.15], [4.06, 4.06, 18.15], [4.06, 4.06, 21.02], [6.09, 6.09, 21.02], [5.94, 5.94, 23.67], [4.05, 3.78, 23.86], [3.74, 4.59, 27.78], [6.33, 5.99, 26.24], [6.09, 10.16, 6.82], [4.05, 8.13, 6.52], [4.06, 8.13, 9.37], [6.09, 10.16, 9.59], [6.09, 10.15, 12.41], [4.06, 8.12, 12.41], [4.06, 8.12, 15.28], [6.09, 10.15, 15.28], [6.09, 10.15, 18.15], [4.06, 8.12, 18.15], [4.06, 8.12, 21.02], [6.09, 10.15, 21.02], [5.95, 10.12, 23.99], [4.08, 8.24, 23.87], [4.16, 7.46, 26.94], [5.92, 9.53, 27.56], [3.86, 6.38, 46.83], [1.91, 1.5, 46.1], [1.66, 7.44, 46.02], [7.85, 6.43, 47.24], [1.8, 3.53, 44.65], [8.09, 5.41, 44.91], [3.97, 4.98, 44.66], [2.06, 9.61, 44.64], [8.01, 6.55, 42.58], [1.92, 8.11, 42.57], [1.85, 2.02, 42.53], [3.88, 6.49, 42.49], [1.85, 9.55, 40.44], [3.93, 5.06, 40.39], [7.98, 5.04, 40.4], [1.94, 3.48, 40.36], [3.97, 6.52, 38.3], [1.9, 2.01, 38.27], [1.89, 8.09, 38.26], [7.94, 6.5, 38.22], [1.85, 3.46, 36.16], [7.99, 5.06, 36.11], [3.92, 5.04, 36.13], [1.94, 9.57, 36.09], [8.02, 6.52, 34.05], [1.89, 8.08, 34.02], [1.89, 2.01, 33.96], [3.88, 6.52, 33.97], [1.84, 9.53, 31.93], [3.93, 5.05, 31.91], [7.97, 5.07, 31.87], [1.93, 3.51, 31.77], [3.99, 6.44, 29.76], [5.89, 8.08, 29.74], [1.98, 8.03, 29.8], [7.93, 6.55, 29.7], [7.92, 0.29, 46.83], [5.97, 7.59, 46.1], [5.72, 1.36, 46.02], [3.79, 0.34, 47.24], [5.86, 9.62, 44.65], [4.03, 11.5, 44.91], [8.03, 11.07, 44.66], [6.12, 3.53, 44.64], [3.95, 0.46, 42.58], [5.98, 2.02, 42.57], [5.91, 8.11, 42.53], [7.94, 0.4, 42.49], [5.91, 3.46, 40.44], [7.99, 11.14, 40.39], [3.92, 11.13, 40.4], [6.0, 9.57, 40.36], [8.03, 0.43, 38.3], [5.96, 8.1, 38.27], [5.95, 2.0, 38.26], [3.88, 0.42, 38.22], [5.91, 9.55, 36.16], [3.93, 11.14, 36.11], [7.98, 11.13, 36.13], [6.0, 3.48, 36.09], [3.97, 0.44, 34.02], [5.96, 2.03, 33.97], [5.95, 8.09, 33.98], [7.93, 0.43, 33.94], [5.91, 3.48, 31.86], [7.99, 11.13, 31.87], [3.91, 11.09, 31.88], [6.01, 9.56, 31.8], [8.04, 0.28, 29.7], [1.78, 1.97, 29.78], [6.04, 1.84, 29.8], [3.84, 0.45, 29.75]], "largest_force_eV_per_A": 0.03}, "notes_on_the_results": {"warnings": ["The joined cell has rearranged, moving an atom of Br in AgBr by 1.3 Å, and another search could end elsewhere."]}, "run_times": ["structure search with the learned potential PET-MAD and D3 (168 atoms): 319 s on 16 vCPUs (AMD EPYC).", "r²SCAN+rVV10 potentials and edges of a bulk crystal in our DFT code, 2 runs (2 to 8 atoms): 5 to 8 s each on 16 vCPUs (AMD EPYC).", "HSE06 band edges of a bulk crystal in our DFT code, 2 runs (2 to 8 atoms): 5 to 17 s each on 16 vCPUs (AMD EPYC).", "r²SCAN+rVV10 relaxation of a slab in our DFT code, 3 runs (72 to 168 atoms): 133 to 541 s each on 16 vCPUs (Intel Xeon).", "r²SCAN+rVV10 single point of a slab in our DFT code, 3 runs (72 to 168 atoms): 68 to 489 s each on 16 vCPUs (AMD EPYC, Intel Xeon)."]}